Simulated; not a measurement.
{"property": "segregation of a dopant, solute or vacancy to a planar fault", "host": "AlAs", "host_structure": "zinc-blende", "fault": "intrinsic stacking fault on (1 1 1)", "guest": "Tl on a site of Al, neutral", "series": ["Guests on sites of Al at the intrinsic stacking fault on (1 1 1) in zinc-blende AlAs"], "definition": "A segregation energy is that of the cell with the guest at a site, less that with it at the reference, 12.7 Å from the fault's middle. A negative one means that the fault binds the guest. The record is for this charge alone, which needn't be the stable one.", "method": "r²SCAN, with plane waves and PAW, in a fixed periodic cell of 192 sites, in which the faults lie 26 Å apart and the guest 13.9 Å from its images. The learned potential PET-MAD, which knows no charge, relaxed 20 starts, with the guest or its neighbours pushed off each site. r²SCAN relaxed every atom, from each ideal site, shaken and without symmetry. The plane waves faded out smoothly about a cutoff of 390 eV, with Gaussian smearing of 0.01 eV, and energies are taken to zero width. The k-mesh was 2×2×1, shifted off Γ. The DFT code's search for lower electronic states ran on each final structure, and included magnetic ones. HSE06 and PBEsol repeated the main sites as single points on r²SCAN's structures, at 300 and 300 eV. The structures were scaled by 0.999 for PBEsol, which brings the pure host to that functional's own volume. There is no spin–orbit coupling, and no vibration or temperature. Neighbours are listed out to 3.00 Å, or to 1.22 times the nearest one's distance if that is more.", "known_errors": "No segregation energy has been checked against a measurement. Wider or longer cells moved ten guests' energies by 0.003 eV (3%) on average, and at most by 0.019. A search with about three times the starts, and harder shakes, changed one of 32 cases drawn at random by over 0.01 eV: an interstitial H, by 0.08. None of those guests had a lone pair.", "segregation_energy_on_the_site_nearest_the_fault's_middle_eV": {"r2SCAN": -0.015, "HSE06": -0.009, "PBEsol": -0.006}, "agreement": "A method is within 0.01 of zero, so the sign is unsure. They span 0.009, or 90% of their mean size.", "lowest_site_near_the_fault": {"height_ang": -2.88, "segregation_energy_eV": {"r2SCAN": -0.021, "HSE06": -0.019, "PBEsol": -0.017}}, "sites": [{"height_ang": 0.41, "segregation_energy_eV": {"r2SCAN": -0.015, "HSE06": -0.009, "PBEsol": -0.006}, "r2SCAN": {"without_the_guest": {"stacking": "hexagonal", "neighbours_ang": "3 As at 2.461, 1 As at 2.467", "bader_charge_e": 2.11}, "neighbours_ang": "1 As at 2.650, 3 As at 2.655", "move_off_the_site_ang": 0.02, "bader_charge_e": 0.44, "gap_on_a_mesh_that_misses_the_band_edges_eV": 2.0}}, {"height_ang": -2.88, "segregation_energy_eV": {"r2SCAN": -0.021, "HSE06": -0.019, "PBEsol": -0.017}, "r2SCAN": {"without_the_guest": {"stacking": "hexagonal", "neighbours_ang": "3 As at 2.461, 1 As at 2.467", "bader_charge_e": 2.11}, "neighbours_ang": "3 As at 2.650, 1 As at 2.655", "move_off_the_site_ang": 0.01, "bader_charge_e": 0.43, "gap_on_a_mesh_that_misses_the_band_edges_eV": 2.08}}, {"height_ang": 3.7, "segregation_energy_eV": {"r2SCAN": 0.009}, "r2SCAN": {"without_the_guest": {"stacking": "cubic", "neighbours_ang": "4 As at 2.459", "bader_charge_e": 2.11}, "neighbours_ang": "1 As at 2.646, 3 As at 2.652", "move_off_the_site_ang": 0.02, "bader_charge_e": 0.44, "gap_on_a_mesh_that_misses_the_band_edges_eV": 2.06}}, {"height_ang": 10.25, "segregation_energy_eV": {"r2SCAN": 0.0}, "r2SCAN": {"without_the_guest": {"stacking": "cubic", "neighbours_ang": "4 As at 2.459", "bader_charge_e": 2.11}, "neighbours_ang": "4 As at 2.649", "move_off_the_site_ang": 0.0, "bader_charge_e": 0.43, "gap_on_a_mesh_that_misses_the_band_edges_eV": 2.1}}, {"height_ang": -12.72, "role": "the reference", "stands_at_eV": 0.0, "r2SCAN": {"without_the_guest": {"stacking": "cubic", "neighbours_ang": "4 As at 2.459", "bader_charge_e": 2.11}, "neighbours_ang": "4 As at 2.649", "move_off_the_site_ang": 0.0, "bader_charge_e": 0.43, "gap_on_a_mesh_that_misses_the_band_edges_eV": 2.12}}], "change_in_the_fault's_energy_for_each_percent_of_those_sites_mJ_per_m2": {"about": "It's an estimate for dilute guests spread at random, with no segregation. One part sums the energies on the 3 atomic planes of Al nearest the fault, and is uncertain by about 0.2, from the reference alone. The other is from the fault's own stress, as each per cent changes the lattice by +0.09%, taken as alike along all axes.", "r2SCAN": 0.1, "its_parts": {"from_the_sites": -0.3, "from_the_lattice": 0.4}}, "relaxation_volume_at_the_reference_from_the_cell's_pressure_r2SCAN_ang3": 12.4, "clean_fault_r2SCAN": {"energy_mJ_per_m2": 27.0, "expansion_along_the_normal_ang": 0.024, "volume_for_each_site_ang3": 22.91}, "perfect_crystal_r2SCAN": {"space_group": "F-43m (216)", "unstrained_cell_to_which_the_indices_refer": {"a_ang": 5.679, "b_ang": 5.679, "c_ang": 5.679, "alpha": 90.0, "beta": 90.0, "gamma": 90.0}, "bulk_modulus_at_fixed_shape_and_sites_GPa": 76, "unstrained_gap_eV": 1.81}, "structures_r2SCAN": {"about": "The atoms are those nearest the guest, in Å from it, with z along the fault's normal.", "cell_ang": [[12.047, -6.955, 0.0], [0.0, 13.91, 0.0], [0.0, 0.0, 26.253]], "at_a_height_of_0.41_ang": ["Tl 0.000 0.000 0.000", "As -0.001 0.000 2.650", "As -2.160 -1.247 -0.909", "As -0.001 2.494 -0.909", "As 2.160 -1.247 -0.910", "Al 2.035 -1.175 3.306", "Al -2.035 -1.175 3.306", "Al 0.000 2.350 3.306", "Al 2.025 3.516 -0.021", "Al 4.057 -0.003 -0.021", "Al -2.033 -3.512 -0.021", "Al 2.031 -3.513 -0.021", "Al -2.027 3.516 -0.021", "Al -4.059 -0.003 -0.021", "Al -2.030 -1.172 -3.352", "Al 0.000 2.344 -3.352", "Al 2.029 -1.172 -3.352", "As 0.000 0.000 -4.122"], "at_the_reference": ["Tl 0.000 0.000 0.000", "As 2.161 1.248 -0.886", "As 0.000 -2.495 -0.886", "As -2.162 1.248 -0.886", "As 0.000 0.000 2.651", "Al 2.030 3.514 0.000", "Al 4.058 0.001 0.000", "Al -2.028 -3.515 0.000", "Al 2.028 -3.515 0.000", "Al -4.059 0.001 0.000", "Al -2.030 3.514 0.000", "Al -2.031 -1.172 3.319", "Al 2.031 -1.172 3.319", "Al 0.000 2.346 3.319", "Al 2.031 1.173 -3.320", "Al 0.000 -2.345 -3.320", "Al -2.031 1.173 -3.321"]}, "run_times": ["r²SCAN relaxation of the perfect crystal, in the DFT code (2 atoms): 7 s on 8 vCPUs (AMD EPYC).", "r²SCAN relaxation of a fault, with single points of it and of the perfect crystal, in the DFT code (16 atoms): 43 s on 16 vCPUs (AMD EPYC).", "a search of a guest's sites and forms on the learned potential PET-MAD (192 atoms): 94 s on 16 vCPUs (AMD EPYC).", "r²SCAN runs of the wide cell without a guest, in the DFT code, 2 runs (192 atoms): 40 to 117 s each on 16 vCPUs (AMD EPYC, AMD EPYC 9755).", "r²SCAN relaxation and single point of a guest at one site, in the DFT code, 5 runs (192 atoms): 275 to 492 s each on 16 vCPUs (AMD EPYC, Intel Xeon 6975P-C).", "HSE06 single points on r²SCAN's structures, in the DFT code (192 atoms): 52 s on one H100.", "PBEsol search for the perfect crystal's volume, in the DFT code (2 atoms): 4 s on 8 vCPUs (AMD EPYC).", "PBEsol single points on r²SCAN's structures, in the DFT code, 3 runs (192 atoms): 103 to 292 s each on 16 vCPUs (AMD EPYC, Intel Xeon)."]}